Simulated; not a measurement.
{"series": "On β-ZrF₄(100) with one added ZrF₄ unit, one Zr atom takes one NH₃ after another", "what_changes": "their number", "about": "These values are gathered from the members' own records, and the series may have further members that aren't given here. A pair of members is compared in the methods that have both. The methods disagree on it if two put it in opposite orders, each by more than any stated margin, and it's otherwise too close to tell if one is within that margin. Signs are counted likewise. A percentage is null where the mean size is within the margin. Agreement between methods doesn't show that they're right.", "quantities": [{"quantity": "the energy to take up the last ligand, in eV", "methods_and_checks": ["A model of a step in thermal atomic layer etching. Materials and reagents are varied systematically, so this pair needn't be a known or workable etch. Each value is the energy of its equation's right side less the left, so a large positive one is a very unfavourable step. What isn't in square brackets is a gas. Each gas is the one written molecule, though some would condense or form dimers, as those of Al and Ga do strongly. Plane-wave PAW DFT, with no zero-point terms. Learned potentials proposed the structures, r²SCAN+rVV10 converged them, and any other method is a single point on those. RPBE has no dispersion term, so can put a state that dispersion binds, as it does a large adsorbed molecule, far too high. This sort of step hasn't been checked against measurements on surfaces. With two or more ligands on the atom, one search alone can miss a far lower form. "], "members": [{"member": "1", "note": "[surface] + NH₃ → [Zr with 1 NH₃]. It starts from a rebuilt surface, 0.06 eV below the prepared one in r²SCAN+rVV10, in which the Zr atom has 6 F as neighbours. HSE06-D3(BJ), rev-vdW-DF2 and above all RPBE put the prepared surface below the rebuilt one, which shifts their values wherever only one side is rebuilt. With 1 NH₃, 1 of the surface's own F has gone to a new site, and that state's energy includes this, on which the methods can differ much.", "r²SCAN+rVV10": -1.56, "HSE06-D3(BJ)": -1.63, "rev-vdW-DF2": -1.51, "ωB97M-V": -1.49}, {"member": "2", "note": "[Zr with 1 NH₃] + NH₃ → [Zr with 2 NH₃]. It starts from a rebuilt surface, 0.06 eV below the prepared one in r²SCAN+rVV10, in which the Zr atom has 6 F as neighbours. HSE06-D3(BJ), rev-vdW-DF2 and above all RPBE put the prepared surface below the rebuilt one, which shifts their values wherever only one side is rebuilt. With 1 NH₃, 1 of the surface's own F has gone to a new site, and that state's energy includes this, on which the methods can differ much. With 2 NH₃, 1 of the surface's own F has gone to a new site, and that state's energy includes this, on which the methods can differ much.", "r²SCAN+rVV10": -1.53, "HSE06-D3(BJ)": -1.42, "rev-vdW-DF2": -1.37, "RPBE": -0.81, "ωB97M-V": -1.53}]}, {"quantity": "the energy for the atom to leave with its ligands, in eV", "methods_and_checks": ["A model of a step in thermal atomic layer etching. Materials and reagents are varied systematically, so this pair needn't be a known or workable etch. Each value is the energy of its equation's right side less the left, so a large positive one is a very unfavourable step. What isn't in square brackets is a gas. Each gas is the one written molecule, though some would condense or form dimers, as those of Al and Ga do strongly. Plane-wave PAW DFT, with no zero-point terms. Learned potentials proposed the structures, r²SCAN+rVV10 converged them, and any other method is a single point on those. RPBE has no dispersion term, so can put a state that dispersion binds, as it does a large adsorbed molecule, far too high. This sort of step hasn't been checked against measurements on surfaces. With two or more ligands on the atom, one search alone can miss a far lower form. "], "members": [{"member": "1", "note": "[Zr with 1 NH₃] → [vacancy] + ZrF₄(NH₃). It starts from a rebuilt surface, 0.06 eV below the prepared one in r²SCAN+rVV10, in which the Zr atom has 6 F as neighbours. HSE06-D3(BJ), rev-vdW-DF2 and above all RPBE put the prepared surface below the rebuilt one, which shifts their values wherever only one side is rebuilt. With 1 NH₃, 1 of the surface's own F has gone to a new site, and that state's energy includes this, on which the methods can differ much.", "r²SCAN+rVV10": 2.6, "HSE06-D3(BJ)": 2.16, "rev-vdW-DF2": 1.78, "RPBE": -0.24, "ωB97M-V": 2.56}, {"member": "2", "note": "[Zr with 2 NH₃] → [vacancy] + ZrF₄(NH₃)₂. It starts from a rebuilt surface, 0.06 eV below the prepared one in r²SCAN+rVV10, in which the Zr atom has 6 F as neighbours. HSE06-D3(BJ), rev-vdW-DF2 and above all RPBE put the prepared surface below the rebuilt one, which shifts their values wherever only one side is rebuilt. With 2 NH₃, 1 of the surface's own F has gone to a new site, and that state's energy includes this, on which the methods can differ much.", "r²SCAN+rVV10": 3.27, "HSE06-D3(BJ)": 2.8, "rev-vdW-DF2": 2.41, "RPBE": 0.12, "ωB97M-V": 3.23}], "agreement": {"margin": 0.03, "all methods but RPBE": {"on_each_member's_sign": {"agree": 2, "disagree": 0}, "on_each_pair's_order": {"agree": 1, "disagree": 0}}, "all methods": {"on_each_member's_sign": {"agree": 1, "disagree": 1}, "on_each_pair's_order": {"agree": 1, "disagree": 0}}, "HSE06-D3(BJ) against r²SCAN+rVV10": {"on_each_member's_sign": {"agree": 2, "disagree": 0}, "on_each_pair's_order": {"agree": 1, "disagree": 0}, "mean_difference": -0.455, "mean_absolute_difference_as_percent_of_the_mean_size": 15.5, "mean_absolute_difference_in_changes_between_members_as_percent_of_their_mean_size": 4.5}, "rev-vdW-DF2 against r²SCAN+rVV10": {"on_each_member's_sign": {"agree": 2, "disagree": 0}, "on_each_pair's_order": {"agree": 1, "disagree": 0}, "mean_difference": -0.84, "mean_absolute_difference_as_percent_of_the_mean_size": 28.6, "mean_absolute_difference_in_changes_between_members_as_percent_of_their_mean_size": 6.0}, "ωB97M-V against r²SCAN+rVV10": {"on_each_member's_sign": {"agree": 2, "disagree": 0}, "on_each_pair's_order": {"agree": 1, "disagree": 0}, "mean_difference": -0.04, "mean_absolute_difference_as_percent_of_the_mean_size": 1.4, "mean_absolute_difference_in_changes_between_members_as_percent_of_their_mean_size": 0.0}, "RPBE against r²SCAN+rVV10": {"on_each_member's_sign": {"agree": 1, "disagree": 1}, "on_each_pair's_order": {"agree": 1, "disagree": 0}, "mean_difference": -3.0, "mean_absolute_difference_as_percent_of_the_mean_size": 102.0, "mean_absolute_difference_in_changes_between_members_as_percent_of_their_mean_size": 46.3}}}, {"quantity": "the energy of the whole removal from this site, in eV", "methods_and_checks": ["A model of a step in thermal atomic layer etching. Materials and reagents are varied systematically, so this pair needn't be a known or workable etch. Each value is the energy of its equation's right side less the left, so a large positive one is a very unfavourable step. What isn't in square brackets is a gas. Each gas is the one written molecule, though some would condense or form dimers, as those of Al and Ga do strongly. Plane-wave PAW DFT, with no zero-point terms. Learned potentials proposed the structures, r²SCAN+rVV10 converged them, and any other method is a single point on those. RPBE has no dispersion term, so can put a state that dispersion binds, as it does a large adsorbed molecule, far too high. This sort of step hasn't been checked against measurements on surfaces. With two or more ligands on the atom, one search alone can miss a far lower form. "], "members": [{"member": "1", "note": "[surface] + NH₃ → [vacancy] + ZrF₄(NH₃). It starts from a rebuilt surface, 0.06 eV below the prepared one in r²SCAN+rVV10, in which the Zr atom has 6 F as neighbours. HSE06-D3(BJ), rev-vdW-DF2 and above all RPBE put the prepared surface below the rebuilt one, which shifts their values wherever only one side is rebuilt.", "r²SCAN+rVV10": 1.04, "ωB97M-V": 1.07}, {"member": "2", "note": "[surface] + 2 NH₃ → [vacancy] + ZrF₄(NH₃)₂. It starts from a rebuilt surface, 0.06 eV below the prepared one in r²SCAN+rVV10, in which the Zr atom has 6 F as neighbours. HSE06-D3(BJ), rev-vdW-DF2 and above all RPBE put the prepared surface below the rebuilt one, which shifts their values wherever only one side is rebuilt.", "r²SCAN+rVV10": 0.18, "ωB97M-V": 0.21}]}, {"quantity": "the energy of the whole removal from the bulk crystal, in eV", "methods_and_checks": ["A model of a step in thermal atomic layer etching. Materials and reagents are varied systematically, so this pair needn't be a known or workable etch. Each value is the energy of its equation's right side less the left, so a large positive one is a very unfavourable step. What isn't in square brackets is a gas. Each gas is the one written molecule, though some would condense or form dimers, as those of Al and Ga do strongly. Plane-wave PAW DFT, with no zero-point terms. Learned potentials proposed the structures, r²SCAN+rVV10 converged them, and any other method is a single point on those. RPBE has no dispersion term, so can put a state that dispersion binds, as it does a large adsorbed molecule, far too high. This sort of step hasn't been checked against measurements on surfaces. With two or more ligands on the atom, one search alone can miss a far lower form. "], "members": [{"member": "1", "note": "[Zr's share of the crystal] + NH₃ → ZrF₄(NH₃).", "r²SCAN+rVV10": 1.53, "HSE06-D3(BJ)": 1.29, "rev-vdW-DF2": 0.96, "RPBE": -0.31, "ωB97M-V": 1.57}, {"member": "2", "note": "[Zr's share of the crystal] + 2 NH₃ → ZrF₄(NH₃)₂.", "r²SCAN+rVV10": 0.67, "HSE06-D3(BJ)": 0.5, "rev-vdW-DF2": 0.21, "RPBE": -0.77, "ωB97M-V": 0.72}], "agreement": {"margin": 0.03, "all methods but RPBE": {"on_each_member's_sign": {"agree": 2, "disagree": 0}, "on_each_pair's_order": {"agree": 1, "disagree": 0}}, "all methods": {"on_each_member's_sign": {"agree": 0, "disagree": 2}, "on_each_pair's_order": {"agree": 1, "disagree": 0}}, "HSE06-D3(BJ) against r²SCAN+rVV10": {"on_each_member's_sign": {"agree": 2, "disagree": 0}, "on_each_pair's_order": {"agree": 1, "disagree": 0}, "mean_difference": -0.205, "mean_absolute_difference_as_percent_of_the_mean_size": 18.6, "mean_absolute_difference_in_changes_between_members_as_percent_of_their_mean_size": 8.1}, "rev-vdW-DF2 against r²SCAN+rVV10": {"on_each_member's_sign": {"agree": 2, "disagree": 0}, "on_each_pair's_order": {"agree": 1, "disagree": 0}, "mean_difference": -0.515, "mean_absolute_difference_as_percent_of_the_mean_size": 46.8, "mean_absolute_difference_in_changes_between_members_as_percent_of_their_mean_size": 12.8}, "ωB97M-V against r²SCAN+rVV10": {"on_each_member's_sign": {"agree": 2, "disagree": 0}, "on_each_pair's_order": {"agree": 1, "disagree": 0}, "mean_difference": 0.045, "mean_absolute_difference_as_percent_of_the_mean_size": 4.1, "mean_absolute_difference_in_changes_between_members_as_percent_of_their_mean_size": 1.2}, "RPBE against r²SCAN+rVV10": {"on_each_member's_sign": {"agree": 0, "disagree": 2}, "on_each_pair's_order": {"agree": 1, "disagree": 0}, "mean_difference": -1.64, "mean_absolute_difference_as_percent_of_the_mean_size": 149.1, "mean_absolute_difference_in_changes_between_members_as_percent_of_their_mean_size": 46.5}}}]}